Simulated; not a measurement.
{"reaction": "BHCl2 + H2 → BH2Cl + HCl", "what": "Hydrogenolysis in the gas: one H of H2 takes the place of Cl on B, and that leaves with the other.", "about": "One reaction of two uncharged molecules in the gas. The first is a precursor for atomic layer or chemical vapour deposition, a fragment of one or the product of its earlier exchanges, and the other a co-reactant, etchant, by-product or radical that it may meet. Such reactions run where doses overlap, and are only analogues of those on a surface. The reaction was listed by rule, so the same pair may react faster in another way, and its molecules may never have been made. Each is taken as a monomer, though some, such as BH3 and many of Al's, dimerise. Formulas show which atoms are joined, and no multiple bonds.", "method": {"program": "PySCF 2.15.1, in Gaussian basis sets with density fitting. Elements beyond Kr have scalar-relativistic core potentials, and lighter ones no relativity.", "search": "The learned potential OrbMol-v2 searched each molecule's shapes, conformers and spins. It sought the path from random guesses with the bonds half made, and by drawing the free molecules together, and followed each saddle down on both sides. Isomers of one complex are taken to interconvert freely.", "structures": "The lowest few forms of each molecule and the lowest path's saddles were relaxed in ωB97X-D3(BJ), in def2-TZVP with def2-SVP on C and H. So were that path's intermediates, and the reactants' complex and the deepest one where the potential binds them by over 34 kJ/mol, in one whole spin. That functional also gave the harmonic vibrations (by finite differences), the dipoles, the Mayer bond orders and the Hirshfeld charges, whose free atoms are spherical, spin-restricted Hartree–Fock ones.", "energies": "Single points on those structures in def2-TZVPD, with no counterpoise correction. ωB97M-V is the main method, and each molecule has the spin that is lowest in it. Open shells are unrestricted, and so is a singlet saddle, pair's complex or molecule with a partly filled d shell, where ωB97X-D3(BJ) finds that lower. Those states were tested for stability only in that functional, from which the others start. The d⁰ molecules of Cr, Ru and Os were tested too, unless a doubt says otherwise, but are taken as open shells only where all four functionals prefer that by 8 kJ/mol or more, since exact exchange favours it. Other singlet molecules are restricted and untested. r²SCAN has no exact exchange, and usually puts barriers too low. Spin–orbit coupling is left out, but for the levels of free O, OH and halogen atoms, which are from separate first-order PBE0 runs in our DFT code.", "CCSD(T)": "On restricted Hartree–Fock orbitals with a frozen core, in def2-TZVPP, plus MP2's change on going to def2-QZVPP. It isn't extrapolated to a complete basis. Transition metals' outer s and p shells, and the d shells of Ga to Br and In to I, are correlated in these valence bases with no counterpoise correction, which overbinds their saddles and complexes (by up to 26 kJ/mol, or 39%, in a few tests in MP2).", "thermal_terms": "Ideal gases at 1 bar, of rigid rotors with unscaled harmonic vibrations, each in one conformer. The entropy of modes under about 100 cm⁻¹ is damped by Grimme's formula. All the methods share these terms.", "rates": "Transition-state theory from the free reactants over each saddle, with Eckart's tunnelling. That is in series with their meeting, as hard spheres 5 Å across, and with the products' parting, by detailed balance with such a meeting (or for a single product, with its falling apart at kT/h). They're forward rates, in the limit of high pressure, with any complex in a steady state. An error of 10 kJ/mol changes one eightfold at 300 °C. The shared entropies' error can be tenfold too, and isn't in the spread."}, "known_errors": ["Against measurements on small molecules, ωB97M-V missed three of our five marks. Its reaction enthalpies are off by 7 kJ/mol on average (8%) in 27 cases with no transition metal, which passed, and by 20 (24%) in 14 with one, which missed. Its 16 rates of abstraction are off threefold on average, which passed. Its 12 other rates are off twentyfold, and their changes between like cases by 106%, which missed. The worst are its only two of transition metals: Ti(NMe2)4 with NH3 is ten million times too slow, for no known reason, and Fe(CO)4 with H2, which changes spin, 20,000 times too fast. Its 20 activation energies are off by 7 kJ/mol (42%), which missed. In that order CCSD(T), which lacks that Ti case, is off by 6%, 16%, elevenfold, eightfold and 21%. Four more cases have no calculated rate. Nearly all the rates are of silanes and germanes, and none is of Mo, W, Ru, Rh or Ir, nor of an exchange between centres, a silylation, an addition to an oxo or a transfer of O.", "In 47 random cases with a rate, most of them small, a separate search from other random starts gave one over ten times higher in 1 (2%), by 300,000 times, and over ten times lower in 2.", "DFT refines only the potential's lowest saddle for a stage, unless that fails. "], "molecules": {"BHCl2": {"spin": "singlet", "reacting_bonds": ["B–Cl 1.74 Å, order 1.32"], "charges_e": ["B +0.16"], "dipole_D": 0.52, "symmetry_number": 2}, "H2": {"spin": "singlet", "reacting_bonds": ["H–H 0.76 Å, order 1.00"], "dipole_D": 0.0, "symmetry_number": 2}, "BH2Cl": {"spin": "singlet", "reacting_bonds": ["B–H 1.19 Å, order 0.97"], "charges_e": ["B +0.17"], "dipole_D": 0.64, "symmetry_number": 2}, "HCl": {"spin": "singlet", "reacting_bonds": ["H–Cl 1.28 Å, order 0.99"], "dipole_D": 1.26, "symmetry_number": 1}}, "reaction_enthalpy_at_298_K_kJ_mol": {"ωB97M-V": 77.3, "PW6B95-D3(BJ)": 80.6, "PBE0-D3(BJ)": 79.3, "r²SCAN-D4": 86.2, "CCSD(T)": 75.3, "range": "10.9 kJ/mol, 14% of their mean size", "signs": "agree"}, "of_which_zero_point_kJ_mol": 7.8, "reaction_entropy_at_298_K_J_mol_K": 22.5, "ωB97M-V_reaction_free_energy_at_1_bar_kJ_mol": {"100 °C": 69.0, "200 °C": 67.1, "300 °C": 65.3, "400 °C": 63.8}, "paths": [{"whole_spin": "singlet", "tries": 192, "path": "The lowest found. A lower one may exist.", "stages": [{"saddle_between": "the reactants' complex and the products' complex, by descents in DFT", "imaginary_mode_cm-1": "950i", "enthalpy_over_the_free_reactants_at_298_K_kJ_mol": {"ωB97M-V": 142.8, "PW6B95-D3(BJ)": 137.9, "PBE0-D3(BJ)": 123.0, "r²SCAN-D4": 126.7, "CCSD(T)": 149.0, "range": "26.0 kJ/mol, 19% of their mean size", "signs": "agree"}, "of_which_zero_point_kJ_mol": 13.7, "entropy_at_298_K_J_mol_K": -109.5, "parting": ["B–Cl 2.10 Å, order 0.66", "H–H 1.11 Å, order 0.29"], "forming": ["B–H 1.28 Å, order 0.63", "H–Cl 1.50 Å, order 0.50"], "other_bonds_between_the_two": ["B–H 1.47 Å, order 0.18"], "charge_on_the_first_reactants_atoms_e": -0.13, "structure_Å": "Cl 0.00 0.00 0.00; B 1.45 0.79 -0.62; H 2.54 0.36 -0.42; Cl 1.54 2.78 0.03; H 1.31 1.13 -1.84; H 1.35 2.09 -1.29"}]}], "rates": {"°C": [100, 200, 300, 400], "log10_rate_constant_cm3_per_molecule_and_s": {"ωB97M-V": [-31.9, -27.6, -24.8, -22.8], "PW6B95-D3(BJ)": [-31.2, -27.1, -24.4, -22.5], "PBE0-D3(BJ)": [-29.1, -25.4, -23.0, -21.3], "r²SCAN-D4": [-29.6, -25.8, -23.3, -21.6], "CCSD(T)": [-32.7, -28.3, -25.4, -23.3], "range": [3.6, 2.9, 2.4, 2.0]}, "ωB97M-V_log10_chance_per_collision": [-23.1, -18.8, -16.1, -14.2], "ωB97M-V_limited_at_300_°C_by": "a saddle", "ωB97M-V_tunnelling_factor_at_the_highest_saddle": [1.9, 1.5, 1.3, 1.2]}, "run_times": ["search over shapes, conformers and spins, with the learned potential OrbMol-v2, 4 runs (2 to 4 atoms): 9 to 13 s each on 4 vCPUs (AMD EPYC, Intel Xeon).", "ωB97X-D3(BJ) relaxations and vibrations, and single points in four functionals, in PySCF, 4 runs (2 to 4 atoms): 8 to 44 s each on 4 vCPUs (AMD EPYC).", "search for a reaction's path, with the learned potential OrbMol-v2, 2 runs (6 atoms): 134 to 203 s each on 16 vCPUs (AMD EPYC).", "ωB97X-D3(BJ) saddle search and vibrations, and single points in four functionals, in PySCF (6 atoms): 324 s on 4 vCPUs (Intel Xeon).", "CCSD(T) in a triple-zeta basis, and MP2 in that and a quadruple-zeta one, in PySCF, 5 runs (2 to 6 atoms): 4 to 75 s each on 4 vCPUs (AMD EPYC)."]}